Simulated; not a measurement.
{"title": "Ordered monolayers of R–COOH (R = octyl) on bare MgO(100)", "method": "Plane-wave PAW DFT in VASP 6.6.1, at 0 K with no vibrations. rev-vdW-DF2 relaxed the structures, and r²SCAN+rVV10, optB88-vdW and BEEF-vdW are single points on those. The three vdW-DFs use VASP's recommended PAW datasets at 500 eV, and r²SCAN+rVV10 harder ones at 600 eV. The single points have real-space projectors, a dipole correction and on a metal a finer mesh of k-points than the relaxations. Smearing is Gaussian, of 0.15 eV on a metal and otherwise 0.03, and energies are extrapolated to none. At each density, rigid molecules with extended chains were packed from random starts, the learned potential PET-MAD-S with D3 relaxed and varied the best of those, and DFT relaxed the lowest few. The free molecule is the lowest of up to four conformers, with its chain extended. A second search on the potential began from the lowest arrangements of the heads and their protons that it had found with ethyl tails.", "known_errors": "This kind of calculation missed our marks against measured monolayers, each of which was compared at its measured density, or else at the one with the lowest energy per molecule. For 33 layers the change of work function was off by 0.5 to 0.6 eV (69 to 87%, by the functional), mostly too negative, which is about as poor as guessing one value. Only 8 of those were measured from a clean face, and there rev-vdW-DF2 was off by 0.4 eV (56%). The tilts of 22 were off by 23° (109%), mostly too large. The thicknesses of 13 were off by 18%, and the densities of 18 by 19%, both mostly too small. The energies are unchecked. A second, harder search of 55 random layers found a packing over 0.1 eV lower for 3 of them, by up to 0.3 eV (16%). It moved their changes of work function, which depend strongly on the packing, by about 0.14 eV (12%) on average, and by up to 1.6 eV. Finer k-points moved 16 layers' energies by at most 0.02 eV (0.3% on average). The layer is a perfect crystal with at most three molecules in its cell, on a flat face. So small a cell can space the heads unevenly, which overstates a layer's crowding. A real layer has disordered chains, domains and pinholes, and may rebuild the face, as thiolates do on Cu, Ag and Au by binding adatoms. The search started from the stated form of the head, with acidic protons free to move, so another form may be lower. No barrier to forming the layer, or to its falling apart, was calculated. The energies leave out the entropy that a gas loses on binding, and any solvent, so they don't by themselves say which density forms. ", "face": {"name": "bare MgO(100)", "made": "The slab was cut from the bulk crystal, with 3 planes, of which the lowest is held. Its back is bare and relaxed. It keeps the lattice constants of r²SCAN+rVV10, and was relaxed again in each layer's own cell."}, "molecule": {"formula": "C₉H₁₈O₂", "smiles": "OC(=O)CCCCCCCC", "R": "octyl"}, "equation": "R–COOH → RCOO* + H*", "notation": "* marks what is on the face, and a negative energy is downhill from the clean face and the gas. The H* is on one of the face's anions. A tilt is from the face's normal, and the thickness runs from the clean face's highest atom to each molecule's highest, both other than H, and is averaged over the cell's molecules. The change of work function is that of the vacuum level over the face, against that under the slab. It leaves out band bending.", "layers": [{"molecules_per_nm²": 4.55, "area_per_molecule_Å²": 22.0, "molecules_in_the_cell": 2, "k_points": "3×3", "energy_of_the_equation_per_molecule_eV": {"rev-vdW-DF2": -2.05, "r²SCAN+rVV10": -2.25, "optB88-vdW": -2.46, "BEEF-vdW": -1.82}, "energy_per_area_in_rev-vdW-DF2_eV_per_nm²": -9.3, "change_of_work_function_eV": {"rev-vdW-DF2": 0.98, "r²SCAN+rVV10": 1.09, "optB88-vdW": 1.0, "BEEF-vdW": 1.12}, "tilt_of_each_tail_degrees": [36, 36], "thickness_Å": 11.1, "gauche_bonds_within_the_cell's_tails": 0, "each_molecule's_bonds_to_the_face_Å": ["O–Mg 2.03, O–Mg 2.03", "O–Mg 2.05, O–Mg 2.06"], "packings_relaxed_with_the_potential": 475, "DFT's_other_packings_above_it_eV_per_molecule": [0.0, 0.06]}, {"molecules_per_nm²": 3.79, "area_per_molecule_Å²": 26.4, "molecules_in_the_cell": 1, "k_points": "3×4", "energy_of_the_equation_per_molecule_eV": {"rev-vdW-DF2": -1.96, "r²SCAN+rVV10": -2.17, "optB88-vdW": -2.36, "BEEF-vdW": -1.69}, "energy_per_area_in_rev-vdW-DF2_eV_per_nm²": -7.4, "change_of_work_function_eV": {"rev-vdW-DF2": 0.87, "r²SCAN+rVV10": 0.97, "optB88-vdW": 0.89, "BEEF-vdW": 0.98}, "tilt_of_each_tail_degrees": [49], "thickness_Å": 9.4, "gauche_bonds_within_the_cell's_tails": 0, "each_molecule's_bonds_to_the_face_Å": ["O–Mg 2.06, O–Mg 2.07"], "packings_relaxed_with_the_potential": 234, "DFT's_other_packings_above_it_eV_per_molecule": [0.02, 0.13]}, {"molecules_per_nm²": 3.25, "area_per_molecule_Å²": 30.8, "molecules_in_the_cell": 2, "k_points": "2×3", "energy_of_the_equation_per_molecule_eV": {"rev-vdW-DF2": -1.94, "r²SCAN+rVV10": -2.14, "optB88-vdW": -2.31, "BEEF-vdW": -1.69}, "energy_per_area_in_rev-vdW-DF2_eV_per_nm²": -6.3, "change_of_work_function_eV": {"rev-vdW-DF2": 0.69, "r²SCAN+rVV10": 0.77, "optB88-vdW": 0.7, "BEEF-vdW": 0.79}, "tilt_of_each_tail_degrees": [52, 57], "thickness_Å": 8.6, "gauche_bonds_within_the_cell's_tails": 0, "each_molecule's_bonds_to_the_face_Å": ["O–Mg 2.06, O–Mg 2.09", "O–Mg 2.06, O–Mg 2.11"], "packings_relaxed_with_the_potential": 421, "DFT's_other_packings_above_it_eV_per_molecule": [0.03, 0.04]}], "between_the_densities": {"molecules_per_nm²_with_the_lowest_energy_per_molecule": {"rev-vdW-DF2": 4.55, "r²SCAN+rVV10": 4.55, "optB88-vdW": 4.55, "BEEF-vdW": 4.55}, "one_density_is_within_0.05_eV_of_the_lowest_in_every_method": true, "energy_of_each_added_molecule_eV": {"from 3.25 to 3.79 per nm²": {"rev-vdW-DF2": -2.1, "r²SCAN+rVV10": -2.3, "optB88-vdW": -2.6, "BEEF-vdW": -1.6}, "from 3.79 to 4.55 per nm²": {"rev-vdW-DF2": -2.5, "r²SCAN+rVV10": -2.6, "optB88-vdW": -3.0, "BEEF-vdW": -2.5}}, "note": "An added molecule's energy is a small difference between two layers, which magnifies their errors several times."}, "structure_of_one_layer": {"molecules_per_nm²": 4.55, "cell_Å": [[-5.933, 2.966, 0.0], [-2.966, -5.933, 0.0], [0.0, 0.0, 36.0]], "atoms_Å": ["Mg -5.95 -0.01 1.04 held", "O -4.47 -1.49 1.00 held", "Mg -4.47 -1.48 3.11", "O -5.91 -0.01 3.19", "Mg -6.10 -0.01 5.43", "O -4.38 -1.46 5.37", "Mg -0.02 -0.01 1.04 held", "O -4.47 1.48 1.00 held", "Mg -4.48 1.48 3.09", "O -0.00 -0.03 3.15", "Mg -0.09 0.07 5.45", "O -4.48 1.44 5.60", "Mg -2.98 -0.01 1.04 held", "O -1.50 -1.49 1.00 held", "Mg -1.49 -1.48 3.16", "O -3.02 0.01 3.19", "Mg -2.81 -0.00 5.41", "O -1.50 -1.53 5.18", "Mg -5.95 -2.97 1.04 held", "O -4.47 -4.46 1.00 held", "Mg -4.47 -4.46 3.15", "O -5.96 -2.98 3.18", "Mg -5.96 -2.97 5.38", "O -4.47 -4.38 5.18", "Mg -2.98 -2.97 1.04 held", "O -7.43 -1.49 1.00 held", "Mg -7.43 -1.51 3.16", "O -3.00 -2.95 3.12", "Mg -2.93 -3.03 5.19", "O -7.46 -1.53 5.19", "O -0.42 -0.00 7.45", "C -1.55 -0.21 8.02", "O -2.68 -0.19 7.43", "C -1.50 -0.51 9.51", "C -2.68 -1.29 10.08", "C -2.38 -1.71 11.52", "C -3.46 -2.56 12.18", "C -3.06 -3.02 13.59", "C -4.12 -3.87 14.29", "C -3.70 -4.32 15.69", "C -4.79 -5.10 16.42", "H -0.56 -1.05 9.69", "H -1.40 0.47 10.02", "H -3.60 -0.68 10.03", "H -2.87 -2.18 9.46", "H -2.21 -0.80 12.14", "H -1.42 -2.27 11.54", "H -3.66 -3.46 11.55", "H -4.41 -2.00 12.23", "H -2.11 -3.58 13.53", "H -2.85 -2.12 14.21", "H -5.07 -3.29 14.36", "H -4.34 -4.76 13.67", "H -2.79 -4.94 15.61", "H -3.42 -3.43 16.29", "H -5.09 -5.99 15.84", "H -5.70 -4.48 16.56", "H -4.46 -5.44 17.41", "O -6.02 -0.39 7.45", "C -6.16 -1.54 8.00", "O -5.87 -2.64 7.41", "C -6.72 -1.59 9.40", "C -6.65 -2.95 10.09", "C -7.27 -2.92 11.48", "C -7.31 -4.28 12.17", "C -7.96 -4.23 13.56", "C -8.01 -5.59 14.26", "C -8.65 -5.52 15.65", "C -8.66 -6.87 16.37", "H -6.21 -0.81 10.00", "H -7.78 -1.27 9.32", "H -7.17 -3.70 9.46", "H -5.60 -3.29 10.15", "H -8.31 -2.52 11.42", "H -6.72 -2.20 12.12", "H -6.28 -4.68 12.26", "H -7.86 -5.00 11.53", "H -7.40 -3.52 14.19", "H -8.99 -3.83 13.46", "H -8.58 -6.31 13.63", "H -6.99 -6.00 14.34", "H -8.11 -4.78 16.26", "H -9.69 -5.15 15.55", "H -7.63 -7.25 16.51", "H -9.21 -7.63 15.78", "H -9.14 -6.81 17.35", "H -4.50 -1.46 6.36", "H -4.47 1.45 6.59"]}, "run_times": ["rev-vdW-DF2 relaxation of a molecule in VASP, with the learned potential PET-MAD-S choosing the steps, 2 runs (29 atoms): 282 to 550 s each on 32 vCPUs (AMD EPYC, Intel Xeon).", "single points of a molecule in VASP, in rev-vdW-DF2, optB88-vdW, BEEF-vdW (29 atoms): 417 s on 32 vCPUs (AMD EPYC).", "single points of a molecule in VASP, in r²SCAN+rVV10 (29 atoms): 352 s on 32 vCPUs (AMD EPYC).", "search over packings with the learned potential PET-MAD-S and D3, 12 runs (52 to 100 atoms): 385 to 999 s each on 32 vCPUs (AMD EPYC, Intel Xeon).", "rev-vdW-DF2 relaxation in VASP, with the learned potential PET-MAD-S choosing the steps, 6 runs (88 to 100 atoms): 370 to 587 s each on 32 vCPUs (AMD EPYC, Intel Xeon).", "rev-vdW-DF2 relaxation in VASP, with the learned potential PET-MAD-S choosing the steps, 10 runs (18 to 47 atoms): 182 to 567 s each on 16 vCPUs (AMD EPYC, Intel Xeon).", "single points in VASP, in rev-vdW-DF2, optB88-vdW, BEEF-vdW, 2 runs (88 to 100 atoms): 366 to 418 s each on 32 vCPUs (AMD EPYC, Intel Xeon).", "single points in VASP, in r²SCAN+rVV10, 6 runs (18 to 100 atoms): 158 to 448 s each on 32 vCPUs (AMD EPYC, Intel Xeon).", "single points in VASP, in rev-vdW-DF2, with spin, 2 runs (88 to 100 atoms): 212 to 276 s each on 32 vCPUs (AMD EPYC).", "single points in VASP, in rev-vdW-DF2, optB88-vdW, BEEF-vdW, 4 runs (18 to 47 atoms): 305 to 1,028 s each on 16 vCPUs (AMD EPYC, Intel Xeon).", "search over packings with the learned potential PET-MAD-S and D3, 6 runs (29 to 47 atoms): 113 to 305 s each on 16 vCPUs (AMD EPYC, Intel Xeon).", "single points in VASP, in rev-vdW-DF2, with spin (47 atoms): 409 s on 16 vCPUs (Intel Xeon)."]}